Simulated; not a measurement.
{"material": "Pnma Sr₃SiO(100) on Fd-3m ZnAl₂S₄(110)", "family": "junctions of semiconductors and insulators", "design": {"substrate": "ZnAl2S4", "film": "Sr3SiO", "fit": 1}, "method": "One abrupt interface between two stoichiometric slabs in vacuum, at 0 K, with the film strained to the substrate. Indices are on the axes of each space group's standard setting. Each crystal was relaxed beforehand in r²SCAN+rVV10 in VASP. The learned potential PET-MAD ranked its faces and endings, and with D3 chose the arrangement, and but for magnetic metals and some other magnets set the film's thinning and inner displacements and each slab's far face, which DFT holds as they are. r²SCAN+rVV10 in our DFT code (PAW, 480 eV, dipole correction) relaxed up to 6 Å on each side of the interface, and the same atoms of each slab alone, for up to three pairs of endings. The values are those of the pair with the highest work of separation less the cost of its two cuts, which is the potential's less what the bare slabs gain in DFT. Band edges are those of the unstrained bulk crystals in HSE06, plus any spin–orbit shift from r²SCAN in VASP, lined up by the atoms' potentials in each slab's middle, and followed to the interface along any field there.", "check_against_measurements": {"summary": "The valence offsets were compared with published measurements on 103 pairs, whatever face was measured, and the conduction offsets on 40, many of them derived from measured gaps. They were 0.91 and 0.93 eV off (root mean square). Half of the valence offsets were within 0.38 eV, but 19 missed by over 1 eV, and the worst by 3.9 eV. Sorted afterwards, those with a face that is said to be made neutral by a partly filled plane, or with a warning of a field, did no better than predicting no change, and those with a gap of over 6 eV were about 1.2 eV off. The work and the dipole are unchecked. About a fifth of the library was added after this comparison: most of its magnets, ordered alloys and semimetals, every crystal of over 24 atoms, and those with Pr, Nd or a noble gas.", "properties": {"valence offset": {"bar": "missed, with a mean error in a change of 0.92 eV, against a bar of 0.35 and 1.76 for predicting no change", "least_change_taken_as_resolved": "0.95 eV"}, "conduction offset": {"bar": "missed, with a mean error in a change of 0.70 eV, against a bar of 0.35 and 1.42 for predicting no change", "least_change_taken_as_resolved": "0.95 eV"}}}, "known_limit": "Our DFT code often warns that a k-mesh, which is shifted off Γ, lacks the crystal's symmetry. For 107 bulk crystals with that warning, the HSE06 gaps were within 0.1 eV of VASP's. Its effect on the slabs is untested.", "warnings": ["Nothing tests how far the two crystals would react in time, or whether this interface could be grown. Other faces, endings or oxygen contents can give very different values."], "caution": "Some of these results are doubtful; see the notes after them.", "substrate": {"formula": "ZnAl2S4", "space_group": "Fd-3m", "lattice_lengths_A": [9.982, 9.982, 9.982], "face": "(110)", "cells_in_the_ending": 1, "outer_planes_before_relaxing": "AlS₂, Zn₂Al₂S₄ at 1.9 Å (the cut goes through a plane of Al₂S₄, and leaves it partly filled, with AlS₂)", "on_the_relaxed_bare_face": "each element's outermost atom lies at a depth of 0.0 Å for S, 0.8 Å for Al and 1.8 Å for Zn", "hse06_gap_eV": 3.41, "r2scan_rvv10_gap_without_spin_orbit_coupling_eV": 2.87, "spin_orbit_coupling_included": true, "bare_ionisation_energy_eV": 7.51, "bare_electron_affinity_eV": 4.1}, "film": {"formula": "Sr3SiO", "space_group": "Pnma", "lattice_lengths_A": [7.107, 10.057, 7.12], "face": "(100)", "cells_in_the_ending": 1, "outer_planes_before_relaxing": "Sr₂, Sr₂Si₂O₂ at 1.6 Å", "on_the_relaxed_bare_face": "each element's outermost atom lies at a depth of 0.0 Å for Sr, 1.3 Å for O and 1.5 Å for Si", "note": "The lattice lengths are the unstrained crystal's, and the bare levels the strained film's.", "hse06_gap_eV": 0.68, "r2scan_rvv10_gap_without_spin_orbit_coupling_eV": 0.47, "spin_orbit_coupling_included": true, "bare_ionisation_energy_eV": 2.0, "bare_electron_affinity_eV": 1.31}, "fit": "1 cell of Sr₃SiO(100) on 1 of ZnAl₂S₄(110), with [001] along [1-10], in 70.5 Å² and 154 atoms; the film is strained by −0.7% and −0.9% in the plane and +0.6% along its normal", "values": {"valence_offset_eV": 3.35, "conduction_offset_eV": 0.62, "work_of_separation_J_per_m2": 1.11, "shortest_distance_across_A": 2.33, "interface_dipole_eV": -2.17, "alignment": "staggered (type II), with the lower conduction edge in ZnAl₂S₄ and the higher valence edge in Sr₃SiO"}, "standard_errors": {"valence_offset_eV": 0.2, "conduction_offset_eV": 0.2, "interface_dipole_eV": 0.2}, "definitions": {"valence_offset_eV": "The film's valence edge less the substrate's.", "conduction_offset_eV": "The film's conduction edge less the substrate's.", "work_of_separation_J_per_m2": "The energy to part the interface into two relaxed slabs, with the film still strained.", "shortest_distance_across_A": "The shortest distance between an atom of the substrate and one of the film.", "interface_dipole_eV": "How far joining raises the film's levels against the substrate's, from where a common vacuum level puts them.", "standard_errors": "Rough allowances for tied endings, a field in a slab, charge in r²SCAN's bands or a semimetal's gap on the k-mesh. They aren't statistical, and leave out the method's own error."}, "search": ["the learned potential PET-MAD, with D3's dispersion, relaxed 32 placings, and has a work of separation of 1.29 J/m² for this one", "ZnAl₂S₄ ends, before relaxing and in one cell of its face, in AlS₂, Zn₂Al₂S₄ at 1.9 Å (the cut goes through a plane of Al₂S₄, and leaves it partly filled, with AlS₂)", "Sr₃SiO ends, before relaxing and in one cell of its face, in Sr₂, Sr₂Si₂O₂ at 1.6 Å"], "other_endings": [], "bonding": "shortest distance across 2.33 Å (Si–Al, the film's atom first); contacts within 1.17 times their covalent radii and 0.7 Å of both atoms' shortest: Si–Al 1.4 per nm² at 2.33 Å, Sr–S 9.9 per nm² at 3.06–3.46 Å, Sr–Al 1.4 per nm² at 3.37 Å", "structure": {"cell_A": [[7.058, 0.0, 0.0], [0.0, 9.982, 0.0], [0.0, 0.0, 60.48]], "symbols": "S Al S Zn Zn Al Al S S S S S S Al Al S S Zn Zn Al Al S S S S S S Al Al S S Zn Zn Al Al S S S S S S Al Al S S Zn Zn Al Al S S S S S S Al Al S S Zn Zn Al Al S S S S S S Al Al S S Zn Zn Al Al S S S S S Al S Sr Sr Si Sr O O Sr Si Sr Sr Sr Sr Si Sr O O Sr Si Sr Sr Sr Sr Si Sr O O Sr Si Sr Sr Sr Sr Si Sr O O Sr Si Sr Sr Sr Sr Si Sr O O Sr Si Sr Sr Sr Sr Si Sr O O Sr Si Sr Sr Sr Sr Si Sr O O Sr Si Sr Sr", "substrate_atoms": 84, "positions_from_the_learned_potential_A": [[7.06, 0.9, 7.03], [7.05, 8.89, 7.82], [7.05, 6.54, 7.51], [7.06, 2.34, 8.84], [3.53, 9.71, 9.68], [5.54, 6.06, 9.32], [1.51, 6.06, 9.32], [1.7, 8.53, 9.3], [1.84, 3.85, 9.02], [5.36, 8.53, 9.3], [5.21, 3.85, 9.02], [7.06, 6.34, 11.03], [3.53, 6.12, 10.65], [3.53, 3.75, 10.64], [7.06, 8.76, 11.06], [7.06, 1.15, 11.02], [3.53, 1.41, 11.06], [3.53, 7.4, 12.64], [7.06, 4.83, 12.83], [1.75, 1.3, 12.7], [5.31, 1.3, 12.69], [5.12, 3.66, 12.65], [5.38, 8.84, 12.73], [1.93, 3.66, 12.65], [1.67, 8.83, 12.73], [3.53, 1.34, 14.33], [7.06, 1.16, 14.33], [0.0, 8.73, 14.46], [3.53, 3.74, 14.46], [3.53, 6.15, 14.59], [7.06, 6.33, 14.59], [7.06, 2.5, 16.22], [3.53, 0.0, 16.22], [5.29, 6.24, 16.22], [1.76, 6.24, 16.22], [1.63, 8.64, 16.22], [1.89, 3.84, 16.22], [5.42, 8.64, 16.22], [5.16, 3.84, 16.22], [0.0, 6.33, 17.86], [3.53, 6.15, 17.86], [3.53, 3.74, 17.99], [0.0, 8.73, 17.99], [7.06, 1.16, 18.12], [3.53, 1.34, 18.12], [3.53, 7.49, 19.75], [0.0, 4.99, 19.75], [1.76, 1.25, 19.75], [5.29, 1.25, 19.75], [5.16, 3.65, 19.75], [5.42, 8.83, 19.75], [1.89, 3.65, 19.75], [1.63, 8.83, 19.75], [3.53, 1.34, 21.38], [0.0, 1.16, 21.38], [0.0, 8.73, 21.51], [3.53, 3.74, 21.51], [3.53, 6.15, 21.64], [0.0, 6.33, 21.64], [0.02, 2.46, 23.26], [3.51, 9.83, 23.08], [5.3, 6.26, 23.24], [1.77, 6.26, 23.25], [1.59, 8.64, 23.33], [1.89, 3.85, 23.31], [5.43, 8.64, 23.34], [5.2, 3.85, 23.33], [7.05, 6.36, 24.92], [3.54, 6.17, 24.93], [3.56, 3.81, 25.06], [7.01, 8.75, 25.16], [6.99, 1.16, 25.27], [3.54, 1.36, 24.9], [3.5, 7.53, 26.78], [6.88, 4.47, 26.06], [1.96, 1.08, 26.49], [4.97, 1.19, 26.67], [5.12, 3.55, 26.99], [5.41, 8.88, 27.03], [1.77, 3.56, 26.71], [1.56, 8.82, 26.86], [3.32, 1.29, 28.35], [2.33, 4.25, 28.85], [3.29, 6.25, 28.69], [3.01, 6.58, 53.45], [3.01, 1.71, 53.45], [1.97, 9.14, 52.0], [5.68, 4.15, 52.44], [5.12, 6.58, 52.17], [5.12, 1.71, 52.17], [5.26, 9.14, 52.17], [1.88, 4.15, 51.88], [0.22, 6.8, 50.67], [0.22, 1.49, 50.67], [3.79, 6.39, 50.1], [3.79, 1.9, 50.1], [5.39, 9.14, 48.74], [1.39, 4.15, 48.59], [1.76, 6.63, 48.58], [1.76, 1.66, 48.58], [2.11, 9.14, 48.61], [5.3, 4.15, 48.4], [6.89, 6.94, 46.99], [6.89, 1.36, 46.99], [3.36, 6.35, 46.64], [3.36, 1.94, 46.64], [1.74, 9.14, 45.16], [5.7, 4.15, 45.08], [5.3, 6.64, 45.03], [5.3, 1.65, 45.03], [4.91, 9.14, 44.98], [1.81, 4.15, 44.9], [0.19, 6.94, 43.42], [0.18, 1.36, 43.41], [3.71, 6.35, 43.06], [3.71, 1.95, 43.06], [5.34, 9.14, 41.58], [1.38, 4.15, 41.5], [1.78, 6.64, 41.45], [1.77, 1.65, 41.45], [2.17, 9.14, 41.4], [5.27, 4.15, 41.32], [6.89, 6.94, 39.84], [6.89, 1.36, 39.84], [3.36, 6.35, 39.49], [3.36, 1.94, 39.48], [1.74, 9.14, 38.01], [5.7, 4.15, 37.92], [5.3, 6.64, 37.87], [5.3, 1.65, 37.88], [4.91, 9.14, 37.82], [1.81, 4.15, 37.74], [0.19, 6.94, 36.27], [0.18, 1.36, 36.26], [3.71, 6.35, 35.91], [3.71, 1.95, 35.91], [5.3, 9.15, 34.64], [1.42, 4.15, 34.28], [1.79, 6.62, 34.33], [1.78, 1.66, 34.35], [2.18, 9.13, 34.34], [5.22, 4.15, 34.14], [6.78, 6.99, 32.78], [6.77, 1.33, 32.79], [3.32, 6.5, 32.1], [3.39, 1.78, 32.18], [1.64, 9.14, 31.28], [5.4, 4.24, 30.43], [5.53, 6.77, 30.77], [5.46, 1.55, 30.76], [4.59, 9.12, 30.12], [1.42, 4.01, 31.0], [0.45, 7.16, 29.26], [0.46, 1.32, 29.5]], "relaxed_positions_A": [[7.06, 0.9, 7.03], [7.05, 8.89, 7.82], [7.05, 6.54, 7.51], [7.06, 2.34, 8.84], [3.53, 9.71, 9.68], [5.54, 6.06, 9.32], [1.51, 6.06, 9.32], [1.7, 8.53, 9.3], [1.84, 3.85, 9.02], [5.36, 8.53, 9.3], [5.21, 3.85, 9.02], [7.06, 6.34, 11.03], [3.53, 6.12, 10.65], [3.53, 3.75, 10.64], [7.06, 8.76, 11.06], [7.06, 1.15, 11.02], [3.53, 1.41, 11.06], [3.53, 7.4, 12.64], [7.06, 4.83, 12.83], [1.75, 1.3, 12.7], [5.31, 1.3, 12.69], [5.12, 3.66, 12.65], [5.38, 8.84, 12.73], [1.93, 3.66, 12.65], [1.67, 8.83, 12.73], [3.53, 1.34, 14.33], [7.06, 1.16, 14.33], [0.0, 8.73, 14.46], [3.53, 3.74, 14.46], [3.53, 6.15, 14.59], [7.06, 6.33, 14.59], [7.06, 2.5, 16.22], [3.53, 0.0, 16.22], [5.29, 6.24, 16.22], [1.76, 6.24, 16.22], [1.63, 8.64, 16.22], [1.89, 3.84, 16.22], [5.42, 8.64, 16.22], [5.16, 3.84, 16.22], [0.0, 6.33, 17.86], [3.53, 6.15, 17.86], [3.53, 3.74, 17.99], [0.0, 8.73, 17.99], [7.06, 1.16, 18.12], [3.53, 1.34, 18.12], [3.53, 7.49, 19.75], [0.0, 4.99, 19.75], [1.76, 1.25, 19.75], [5.29, 1.25, 19.75], [5.16, 3.65, 19.75], [5.42, 8.83, 19.75], [1.89, 3.65, 19.75], [1.63, 8.83, 19.75], [3.53, 1.34, 21.38], [0.0, 1.16, 21.38], [0.0, 8.73, 21.51], [3.53, 3.74, 21.51], [3.53, 6.15, 21.64], [0.0, 6.33, 21.64], [0.02, 2.47, 23.31], [3.51, 9.84, 23.14], [5.29, 6.25, 23.27], [1.76, 6.25, 23.28], [1.59, 8.63, 23.3], [1.9, 3.84, 23.31], [5.44, 8.64, 23.31], [5.18, 3.84, 23.31], [7.04, 6.34, 24.92], [3.54, 6.17, 24.92], [3.57, 3.8, 25.12], [7.01, 8.75, 25.19], [7.02, 1.17, 25.26], [3.55, 1.36, 24.92], [3.51, 7.54, 26.81], [6.93, 4.46, 26.12], [1.99, 1.07, 26.53], [4.99, 1.19, 26.7], [5.12, 3.56, 26.98], [5.42, 8.88, 27.01], [1.8, 3.56, 26.77], [1.57, 8.82, 26.84], [3.36, 1.23, 28.35], [2.34, 4.3, 28.92], [3.33, 6.28, 28.7], [3.0, 6.59, 53.5], [3.0, 1.73, 53.5], [1.96, 9.15, 52.05], [5.67, 4.16, 52.49], [5.11, 6.59, 52.22], [5.11, 1.72, 52.22], [5.25, 9.15, 52.22], [1.87, 4.16, 51.93], [0.21, 6.82, 50.73], [0.21, 1.5, 50.73], [3.78, 6.41, 50.15], [3.78, 1.91, 50.15], [5.38, 9.15, 48.8], [1.38, 4.16, 48.65], [1.75, 6.64, 48.63], [1.75, 1.68, 48.63], [2.1, 9.15, 48.66], [5.29, 4.16, 48.45], [6.88, 6.95, 47.05], [6.88, 1.37, 47.04], [3.35, 6.36, 46.69], [3.35, 1.96, 46.69], [1.73, 9.15, 45.21], [5.69, 4.16, 45.13], [5.29, 6.66, 45.08], [5.29, 1.66, 45.08], [4.89, 9.15, 45.03], [1.8, 4.16, 44.95], [0.18, 6.95, 43.47], [0.17, 1.37, 43.47], [3.7, 6.36, 43.12], [3.7, 1.96, 43.11], [5.32, 9.15, 41.64], [1.37, 4.16, 41.55], [1.76, 6.65, 41.5], [1.76, 1.67, 41.5], [2.16, 9.15, 41.46], [5.26, 4.16, 41.37], [6.88, 6.95, 39.89], [6.88, 1.37, 39.89], [3.35, 6.36, 39.54], [3.35, 1.96, 39.54], [1.73, 9.15, 38.06], [5.69, 4.16, 37.98], [5.29, 6.66, 37.93], [5.29, 1.66, 37.93], [4.89, 9.15, 37.88], [1.8, 4.16, 37.8], [0.18, 6.95, 36.32], [0.17, 1.37, 36.31], [3.7, 6.36, 35.96], [3.7, 1.96, 35.96], [5.28, 9.16, 34.62], [1.43, 4.16, 34.35], [1.79, 6.64, 34.38], [1.78, 1.67, 34.39], [2.13, 9.15, 34.42], [5.2, 4.17, 34.13], [6.79, 6.98, 32.82], [6.79, 1.37, 32.83], [3.35, 6.52, 32.23], [3.4, 1.77, 32.28], [1.6, 9.15, 31.3], [5.37, 4.22, 30.52], [5.53, 6.78, 30.82], [5.45, 1.56, 30.8], [4.61, 9.11, 30.2], [1.43, 4.04, 31.05], [0.44, 7.14, 29.3], [0.45, 1.32, 29.52]], "largest_force_eV_per_A": 0.025}, "notes_on_the_results": {"warnings": ["ZnAl₂S₄'s bare levels, and so the dipole, are those of its partly filled plane, and may be far from a real surface's. So may the line-up, where the crystals hardly bond.", "In r²SCAN's narrower gaps the two crystals' bands overlap, so charge that passes between them may make the offsets too small.", "The joined cell has rearranged, moving an atom of Al in ZnAl₂S₄ by 1.4 Å, and another search could end elsewhere.", "The crystals have begun to react or mix, and the values include that. These atoms have lost at least half of their shortest bonds to their own crystal, and are bonded to the other: 1 Al of ZnAl₂S₄ (from S to Si)."]}, "run_times": ["structure search with the learned potential PET-MAD and D3 (154 atoms): 440 s on 16 vCPUs (AMD EPYC).", "r²SCAN+rVV10 potentials and edges of a bulk crystal in our DFT code, 2 runs (14 to 20 atoms): 8 to 11 s each on 16 vCPUs (AMD EPYC, Intel Xeon).", "HSE06 band edges of a bulk crystal in our DFT code (14 atoms): 12 s on 16 vCPUs (AMD EPYC).", "HSE06 band edges of a bulk crystal in our DFT code (20 atoms): 11 s on 60 vCPUs (AMD EPYC).", "r²SCAN+rVV10 relaxation of a slab in our DFT code, 3 runs (70 to 154 atoms): 53 to 364 s each on 16 vCPUs (Intel Xeon).", "r²SCAN+rVV10 single point of a slab in our DFT code, 2 runs (84 to 154 atoms): 38 to 175 s each on 16 vCPUs (Intel Xeon).", "r²SCAN+rVV10 single point of a slab in our DFT code (70 atoms): 248 s on 16 vCPUs (Intel Xeon)."]}